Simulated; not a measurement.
{"property": "ideal tensile strength", "host": "W", "host_structure": "bcc", "load": "tension along [1 0 0]", "guest": "Al on 1 of 16 W sites", "cell": "W15Al", "series": ["The ideal strength of bcc W in tension along [1 0 0], with a guest on 1 of 16 W sites", "The ideal strength of bcc W in tension along [1 0 0], by its share of Al on W sites"], "definition": "The crystal is stretched along [1 0 0], which is z, with its atoms and the other five stresses relaxed. The x axis is along [0 1 0]. The guests form an ordered, neutral superlattice, whether or not so much would dissolve. Its planes of guests can set the peak, so a random solution's strength may be quite different. The ideal strength is the first peak of the true stress against the engineering strain, along a path that keeps the cell's periodicity and the symmetry that the load leaves. It is an upper bound for a crystal with no defects, and real ones usually fail far below it.", "method": "r²SCAN, PBEsol and RPBE each relaxed the crystal and followed its own path, in VASP 6.6.1 (a patched build), in a cell of 16 atoms with 432 k-points and Methfessel–Paxton smearing of 0.2 eV. All values are from plane waves to 600 eV and the PAW datasets W_sv_GW and Al. Stresses were corrected for the basis's Pulay stress. An optimiser of ours relaxed whatever the load's symmetry leaves free, until what was left should change the stress by about 1% or 0.02 GPa, though a point, even the peak, can be some 6% high where the crystal is about to give way. The highest point was then nudged, within that symmetry, and relaxed again more tightly. A fall of under 2% or 0.12 GPa isn't counted as a peak. The peak is the highest calculated point, so its strain can be off by half a step, and its stress can be about 2% low. The runs had no spin, and at the highest stress a start from parallel moments found no lower state. With no load, the cell was also relaxed from a shake, which found nothing over 0.015 eV lower. The pure host's path, on its own usual k-mesh, was tested near its highest stress, and further back if it was unstable there. The test took the phonons by finite displacements (Phonopy), at the 32 wavevectors of a supercell of 32 atoms with 216 k-points, and long waves in every direction from the elastic constants under that stress. It misses instabilities at other wavevectors, and any that has healed by that strain. Wavevectors are in the conventional cell's reciprocal vectors. There is no spin–orbit coupling, zero-point motion or temperature.", "known_errors": "Values of this sort haven't been checked against measurements. In a sample of cases, a finer k-mesh with less smearing moved most peaks by under 1%, but several metals' by up to 7%. Where a curve pauses, the mesh can also decide whether that pause counts as the first peak, and so change the value severalfold. Single points in a second code, our DFT code, on the same structures gave most peak stresses within 2%, and all over 1 GPa within 6%. A metal's first slope is less certain than its peak. In tests of a metal with a guest, the finer mesh moved changes from the pure host of under 20% by up to 2 percentage points, so a smaller change means little.", "peak_stress_GPa": {"r2SCAN": 27.6, "PBEsol": 25.7, "RPBE": 23.5}, "agreement": "The methods span 4.1 GPa, or 16% of their mean size.", "strain_at_the_peak_percent": {"r2SCAN": 15.0, "PBEsol": 13.7, "RPBE": 13.9}, "how_the_path_ends": {"r2SCAN, PBEsol and RPBE": "The stress passes through a smooth peak."}, "earlier_instability": "Whether a distortion that the path forbids sets in earlier wasn't tested. In r²SCAN, in the pure host, no tested phonon or long wave is clearly unstable at a strain of 12.5%, where the stress is 96% of its highest.", "pure_host_peak_stress_on_the_same_k_points_GPa": {"r2SCAN": 32.3, "PBEsol": 29.8, "RPBE": 27.4}, "change_from_the_pure_host_percent": {"r2SCAN": -14.6, "PBEsol": -13.8, "RPBE": -14.4}, "agreement_on_the_change": "The methods agree on the sign. They span 0.8 percentage points, or 6% of their mean size.", "unstrained_crystal": {"space_group": "Pm-3m (221)", "conventional_cell_to_which_the_indices_refer_as_a_mean_over_the_supercell": {"r2SCAN": {"a_ang": 3.159}, "PBEsol": {"a_ang": 3.147}, "RPBE": {"a_ang": 3.189}}, "volume_that_the_guest_adds_good_to_about_1_r2SCAN_ang3": -1.8, "structure_r2SCAN": {"cell_ang": [[0.0, 6.319, 0.0], [6.319, 0.0, 0.0], [0.0, 0.0, -6.319]], "atoms_ang": ["W 1.588 4.730 -4.730", "W 4.730 1.588 -4.730", "W 0.000 0.000 -3.159", "W 1.588 1.588 -1.588", "W 3.159 0.000 0.000", "W 0.000 3.159 0.000", "W 1.588 1.588 -4.730", "W 3.159 3.159 -3.159", "W 4.730 1.588 -1.588", "W 1.588 4.730 -1.588", "W 3.159 3.159 0.000", "W 4.730 4.730 -4.730", "W 0.000 3.159 -3.159", "W 3.159 0.000 -3.159", "W 4.730 4.730 -1.588", "Al 0.000 0.000 0.000"]}}, "path_r2SCAN": {"columns": ["strain_percent", "stress_GPa", "energy_meV_per_atom", "volume_change_percent", "strain_along_x_percent", "strain_along_y_percent", "the_W–W_bond_that_stretches_most_ang"], "rows": ["0.0 | 0.01 | 0.0 | 0.0 | 0.0 | 0.0 | 3.177", "1.0 | 3.93 | 2.0 | 0.4 | -0.3 | -0.3 | 3.211", "2.5 | 9.25 | 11.7 | 1.1 | -0.7 | -0.7 | 3.262", "5.0 | 16.9 | 43.4 | 2.1 | -1.4 | -1.4 | 3.346", "7.5 | 22.4 | 90.4 | 3.0 | -2.1 | -2.1 | 3.433", "10.0 | 25.5 | 146.7 | 3.7 | -2.9 | -2.9 | 3.519", "12.5 | 27.3 | 207.8 | 4.3 | -3.7 | -3.7 | 3.602", "15.0 | 27.6 | 270.1 | 4.6 | -4.6 | -4.6 | 3.676", "17.5 | 26.7 | 330.5 | 4.7 | -5.6 | -5.6 | 3.734"]}, "path_PBEsol_strain_percent_and_stress_GPa": "0.0 0.0; 1.0 3.81; 2.5 8.99; 5.0 16.2; 7.5 21.5; 10.0 24.3; 12.5 25.6; 13.7 25.7; 15.0 25.6; 17.5 23.8", "path_RPBE_strain_percent_and_stress_GPa": "0.0 -0.01; 1.0 3.45; 2.5 8.16; 5.0 14.7; 7.5 19.5; 10.0 22.1; 12.5 23.2; 13.9 23.5; 15.0 23.3; 16.2 22.9; 17.5 21.9", "at_the_highest_stress_r2SCAN": {"space_group": "P4/mmm (123)", "stresses_xx_yy_zz_yz_xz_xy_GPa_tension_positive": [-0.01, -0.01, 27.6, 0.0, 0.0, 0.0], "bonds_in_the_cell_with_their_lengths_unstrained_and_here_ang": ["4 W–W: 3.18 to 3.68", "2 W–Al: 3.16 to 3.63", "6 W–W: 3.16 to 3.63", "4 W–W: 3.14 to 3.59", "8 W–W: 2.73 to 2.81", "8 W–W: 2.72 to 2.79", "16 W–W: 2.74 to 2.81", "4 more sets", "12 W–W: 3.16 to 3.01", "4 W–Al: 3.16 to 3.01", "8 W–W: 3.18 to 3.01"], "structure": {"cell_ang": [[0.0, 6.027, 0.0], [6.027, 0.0, 0.0], [0.0, 0.0, -7.267]], "atoms_ang": ["W 1.507 4.520 -5.429", "W 4.520 1.507 -5.429", "W 0.000 0.000 -3.633", "W 1.507 1.507 -1.838", "W 3.013 0.000 0.000", "W 0.000 3.013 0.000", "W 1.507 1.507 -5.429", "W 3.013 3.013 -3.633", "W 4.520 1.507 -1.838", "W 1.507 4.520 -1.838", "W 3.013 3.013 0.000", "W 4.520 4.520 -5.429", "W 0.000 3.013 -3.633", "W 3.013 0.000 -3.633", "W 4.520 4.520 -1.838", "Al 0.000 0.000 0.000"]}}, "run_times": ["r²SCAN relaxation of the crystal, in VASP, 2 runs (1 atoms): 32 to 237 s each on 16 vCPUs (AMD EPYC).", "r²SCAN relaxations of the crystal with its guest, in VASP (16 atoms): 1,508 s on 32 vCPUs (AMD EPYC).", "r²SCAN relaxations along the path, in VASP, 2 runs (16 atoms): 1,290 to 1,345 s each on 32 vCPUs (AMD EPYC).", "r²SCAN relaxations along the path, in VASP, 2 runs (1 atoms): 268 to 558 s each on 16 vCPUs (AMD EPYC, Intel Xeon).", "r²SCAN phonons and stiffness of the unstrained crystal, in VASP (32 atoms): 3,227 s on 32 vCPUs (AMD EPYC).", "r²SCAN phonons and stiffness of the strained crystal, in VASP (32 atoms): 3,021 s on 32 vCPUs (AMD EPYC).", "r²SCAN single point at the peak, and a trial of moments, in VASP (16 atoms): 1,881 s on 32 vCPUs (AMD EPYC).", "PBEsol relaxation of the crystal, in VASP (16 atoms): 213 s on 32 vCPUs (AMD EPYC).", "PBEsol relaxations along the path, in VASP, 2 runs (16 atoms): 448 to 1,358 s each on 32 vCPUs (Intel Xeon).", "PBEsol relaxation of the crystal, in VASP (1 atoms): 34 s on 16 vCPUs (Intel Xeon).", "PBEsol relaxations along the path, in VASP (1 atoms): 265 s on 16 vCPUs (AMD EPYC).", "RPBE relaxation of the crystal, in VASP (16 atoms): 265 s on 32 vCPUs (AMD EPYC).", "RPBE relaxations along the path, in VASP, 2 runs (16 atoms): 1,286 to 1,432 s each on 32 vCPUs (AMD EPYC).", "RPBE relaxation of the crystal, in VASP (1 atoms): 74 s on 16 vCPUs (AMD EPYC).", "RPBE relaxations along the path, in VASP (1 atoms): 141 s on 16 vCPUs (Intel Xeon)."]}